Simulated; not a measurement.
{"series": "The slip by 1/3[-1 1 0 0] on (0 0 0 1), in the glide set in 4H-SiC, by free carriers", "what_changes": "the free carriers", "about": "These values are gathered from the members' own records, and the series may have further members that aren't given here. A pair of members is compared in the methods that have both. The methods disagree on it if two put it in opposite orders, each by more than any stated margin, and it's otherwise too close to tell if one is within that margin. Signs are counted likewise. A percentage is null where the mean size is within the margin. Agreement between methods doesn't show that they're right.", "quantities": [{"quantity": "the highest energy on the straight path, in mJ/m²", "methods_and_checks": [{"for": ["10×10²⁰ free electrons per cm³", "2×10²⁰ free electrons per cm³", "2×10²⁰ free holes per cm³", "10×10²⁰ free holes per cm³"], "about": "r²SCAN relaxed a member in the DFT code, with plane waves and PAW, and any other functional is a single point on that structure, scaled to its own volume but for HSE06 and TASK. The carriers have a uniform background of opposite charge in place of dopants, in the neutral crystal's lattice. The smearing weakens their binding, and a deep level can draw only on the carriers of this short cell. The energy of slip hasn't been checked against measurements. The effect of strain or of carriers hasn't been checked against measurements."}, {"for": ["none"], "about": "r²SCAN relaxed a member in the DFT code, with plane waves and PAW, and any other functional is a single point on that structure, scaled to its own volume but for HSE06 and TASK. The energy of slip hasn't been checked against measurements."}], "members": [{"member": "10×10²⁰ free electrons per cm³", "r2SCAN": 3052.0, "HSE06": 3115.0, "PBEsol": 2941.0, "LDA": 3031.0}, {"member": "2×10²⁰ free electrons per cm³", "r2SCAN": 3101.0, "HSE06": 3167.0, "PBEsol": 2985.0, "LDA": 3079.0}, {"member": "none", "r2SCAN": 3120.0, "HSE06": 3187.0, "PBEsol": 3001.0, "LDA": 3097.0}, {"member": "2×10²⁰ free holes per cm³", "r2SCAN": 2987.0, "HSE06": 3044.0, "PBEsol": 2878.0, "LDA": 2970.0}, {"member": "10×10²⁰ free holes per cm³", "r2SCAN": 2601.0, "HSE06": 2595.0, "PBEsol": 2519.0, "LDA": 2605.0}], "agreement": {"margin": 5.0, "all methods": {"on_each_member's_sign": {"agree": 5, "disagree": 0}, "on_each_pair's_order": {"agree": 10, "disagree": 0}}, "HSE06 against r2SCAN": {"on_each_member's_sign": {"agree": 5, "disagree": 0}, "on_each_pair's_order": {"agree": 10, "disagree": 0}, "mean_difference": 49.4, "mean_absolute_difference_as_percent_of_the_mean_size": 1.7, "mean_absolute_difference_in_changes_between_members_as_percent_of_their_mean_size": 13.5}, "PBEsol against r2SCAN": {"on_each_member's_sign": {"agree": 5, "disagree": 0}, "on_each_pair's_order": {"agree": 10, "disagree": 0}, "mean_difference": -107.0, "mean_absolute_difference_as_percent_of_the_mean_size": 3.6, "mean_absolute_difference_in_changes_between_members_as_percent_of_their_mean_size": 7.0}, "LDA against r2SCAN": {"on_each_member's_sign": {"agree": 5, "disagree": 0}, "on_each_pair's_order": {"agree": 10, "disagree": 0}, "mean_difference": -15.8, "mean_absolute_difference_as_percent_of_the_mean_size": 0.6, "mean_absolute_difference_in_changes_between_members_as_percent_of_their_mean_size": 5.1}}}]}